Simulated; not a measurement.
{"material": "Cmcm CaPtO₃(001) on R-3m RbTmO₂(0001)", "family": "junctions of semiconductors and insulators", "design": {"substrate": "RbTmO2", "film": "CaPtO3", "fit": 1}, "method": "One abrupt interface between two stoichiometric slabs in vacuum, at 0 K, with the film strained to the substrate. Indices are on the axes of each space group's standard setting. Each crystal was relaxed beforehand in r²SCAN+rVV10 in VASP. The learned potential PET-MAD ranked its faces and endings, and with D3 chose the arrangement, and but for magnetic metals and some other magnets set the film's thinning and inner displacements and each slab's far face, which DFT holds as they are. r²SCAN+rVV10 in our DFT code (PAW, 480 eV, dipole correction) relaxed up to 6 Å on each side of the interface, and the same atoms of each slab alone, for up to three pairs of endings. The values are those of the pair with the highest work of separation less the cost of its two cuts, which is the potential's less what the bare slabs gain in DFT. A further search with PET-MAD and D3 then tried CaPtO₃(001) with further neutral cuts. Its best pair of endings was relaxed in the same way, with its next if that was within 0.5 J/m², unless the potential put them over 1.5 J/m² behind the first search's best. They're ranked against single points of the first search's leading pair on that build, whose relaxed bare substrate they use where they share it. In that ranking the cuts' costs are from the bare slabs' DFT energies. Any lead of under 0.4 J/m² then counts as a tie, as does one against a further pair that rests on the cost of a slab whose two faces are unlike. Band edges are those of the unstrained bulk crystals in HSE06, plus any spin–orbit shift, lined up by the atoms' potentials in each slab's middle, and followed to the interface along any field there. The spin–orbit shifts of RbTmO₂ and CaPtO₃ are from r²SCAN in VASP.", "check_against_measurements": {"summary": "The valence offsets were compared with published measurements on 103 pairs, whatever face was measured, and the conduction offsets on 40, many of them derived from measured gaps. They were 0.91 and 0.93 eV off (root mean square). Half of the valence offsets were within 0.38 eV, but 19 missed by over 1 eV, and the worst by 3.9 eV. Sorted afterwards, those with a face that is said to be made neutral by a partly filled plane, or with a warning of a field, did no better than predicting no change, and those with a gap of over 6 eV were about 1.2 eV off. The work and the dipole are unchecked. About a fifth of the library was added after this comparison: most of its magnets, ordered alloys and semimetals, every crystal of over 24 atoms, and those with Pr, Nd or a noble gas.", "properties": {"valence offset": {"bar": "missed, with a mean error in a change of 0.92 eV, against a bar of 0.35 and 1.76 for predicting no change", "least_change_taken_as_resolved": "0.95 eV"}, "conduction offset": {"bar": "missed, with a mean error in a change of 0.70 eV, against a bar of 0.35 and 1.42 for predicting no change", "least_change_taken_as_resolved": "0.95 eV"}}}, "known_limit": "Where our DFT code holds a lanthanide's 4f shell in the core, it uses pslibrary's PAW files with an added f projector. That projector was set by agreement with VASP, so a repeat in VASP isn't wholly independent. Our DFT code often warns that a k-mesh, which is shifted off Γ, lacks the crystal's symmetry. For 107 bulk crystals with that warning, the HSE06 gaps were within 0.1 eV of VASP's. Its effect on the slabs is untested.", "warnings": ["The 4f electrons of Tm are held in the core, as for a trivalent atom, by pslibrary's PAW files with an added f projector that was set by agreement with VASP.", "Nothing tests how far the two crystals would react in time, or whether this interface could be grown. Other faces, endings or oxygen contents can give very different values."], "caution": "Some of these results are doubtful; see the notes after them.", "substrate": {"formula": "RbTmO2", "space_group": "R-3m", "lattice_lengths_A": null, "face": "(0001)", "cells_in_the_ending": 2, "outer_planes_before_relaxing": "Rb, O₂ at 2.1 Å", "on_the_relaxed_bare_face": "each element's outermost atom lies at a depth of 0.0 Å for Rb, 1.8 Å for O and 2.9 Å for Tm", "hse06_gap_eV": 5.12, "r2scan_rvv10_gap_without_spin_orbit_coupling_eV": 4.12, "spin_orbit_coupling_included": true, "bare_ionisation_energy_eV": 2.18, "bare_electron_affinity_eV": -2.93}, "film": {"formula": "CaPtO3", "space_group": "Cmcm", "lattice_lengths_A": [3.142, 9.849, 7.357], "face": "(001)", "cells_in_the_ending": 2, "outer_planes_before_relaxing": "CaO, O₂ at 1.5 Å, Pt₂ at 1.8 Å, O₂ at 2.2 Å", "on_the_relaxed_bare_face": "each element's outermost atom lies at a depth of 0.0 Å for O, 0.3 Å for Ca and 1.9 Å for Pt", "note": "The lattice lengths are the unstrained crystal's, and the bare levels the strained film's.", "hse06_gap_eV": 3.1, "r2scan_rvv10_gap_without_spin_orbit_coupling_eV": 1.64, "spin_orbit_coupling_included": true, "bare_ionisation_energy_eV": 5.48, "bare_electron_affinity_eV": 2.38}, "fit": null, "values": {"valence_offset_eV": -0.08, "conduction_offset_eV": -2.1, "work_of_separation_J_per_m2": 1.05, "shortest_distance_across_A": 2.3, "interface_dipole_eV": 3.21, "alignment": "between types I and II, as the two valence edges are nearly level"}, "standard_errors": {"work_of_separation_J_per_m2": 0.08, "valence_offset_eV": 0.52, "conduction_offset_eV": 0.52, "interface_dipole_eV": 0.55, "shortest_distance_across_A": 0.23}, "definitions": {"valence_offset_eV": "The film's valence edge less the substrate's.", "conduction_offset_eV": "The film's conduction edge less the substrate's.", "work_of_separation_J_per_m2": "The energy to part the interface into two relaxed slabs, with the film still strained.", "shortest_distance_across_A": "The shortest distance between an atom of the substrate and one of the film.", "interface_dipole_eV": "How far joining raises the film's levels against the substrate's, from where a common vacuum level puts them.", "standard_errors": "Rough allowances for tied endings, a field in a slab, charge in r²SCAN's bands or a semimetal's gap on the k-mesh. They aren't statistical, and leave out the method's own error."}, "search": ["the learned potential PET-MAD, with D3's dispersion, relaxed 32 placings in its first search and 32 more in its further one, and has a work of separation of 1.11 J/m² for the reported placing", "RbTmO₂(0001) is made neutral by a partly filled outer plane, and ends, before relaxing and in 2 cells of its face, in Rb, O₂ at 2.1 Å", "CaPtO₃(001) is made neutral by a partly filled outer plane, and ends, before relaxing and in 2 cells of its face, in CaO, O₂ at 1.5 Å, Pt₂ at 1.8 Å, O₂ at 2.2 Å", "the potential has no spin, and was given Y in place of Tm"], "other_endings": ["in the same functional, on the later build, with CaPtO₃ ending in O₂, Pt₂ at 0.3 Å, O₂ at 0.7 Å, Ca₂O₂ at 2.2 Å, which ranks 0.03 J/m² behind: valence offset −1.12 eV, conduction offset −3.14 eV, dipole +4.31 eV and work of separation 0.89 J/m², with a bare ionisation energy of 7.58 eV for CaPtO₃ and O–Rb nearest across (its joined cell's furthest atom, of Rb, moved 2.48 Å; less sure, for next to no gap in the joined cell, states deep in a bare slab's gap and a rearranged joined cell)", "in the potential alone with CaPtO₃ ending in Ca₂O₂, O₂ at 1.5 Å, Pt₂ at 1.8 Å, O₂ at 2.2 Å, from a further search, which ranks 0.61 J/m² behind there; it didn't go on to DFT"], "bonding": "shortest distance across 2.30 Å (Ca–O, the film's atom first); contacts within 1.17 times their covalent radii and 0.7 Å of both atoms' shortest: Ca–O 5.0 per nm² at 2.30–2.76 Å, O–Rb 16.6 per nm² at 2.57–3.20 Å, Pt–Rb 3.3 per nm² at 2.95–3.02 Å", "structure": {"cell_A": [[-6.807, 0.0, 0.0], [-1.702, -8.842, 0.0], [0.0, 0.0, 56.0]], "symbols": "Rb O O Tm Tm O O Rb Rb O O Tm Tm O O Rb Rb O O Tm Tm O O Rb Rb O O Tm Tm O O Rb Rb O O Tm Tm O O Rb Rb O O Tm Tm O O Rb Rb O O Tm Tm O O Rb Rb O O Tm Tm O O Rb Rb O O Tm Tm O O Rb Ca O O O Pt Pt O O Ca O Ca O O O Pt Pt O O Ca O Ca O O O Pt Pt O O Ca O Ca O O O Pt Pt O O Ca O Ca O O O Pt Pt O O Ca O Ca O O O Pt Pt O O Ca O Ca O O O Pt Pt O O Ca O Ca O O O Pt Pt O O Ca O Ca O O O Pt Pt O O Ca O Ca O O O Pt Pt O O Ca O Ca O O O Pt Pt O O Ca O Ca O O O Pt Pt O O Ca O", "substrate_atoms": 72, "positions_from_the_learned_potential_A": [[-6.93, -5.97, 6.93], [-1.66, -6.85, 8.88], [-6.87, -3.96, 8.78], [-5.1, -4.91, 9.89], [-1.71, -4.92, 10.04], [-6.78, -5.88, 11.18], [-3.44, -5.91, 11.13], [-6.81, -3.93, 13.23], [-1.7, -6.88, 13.23], [-1.7, -4.91, 15.34], [-5.1, -4.91, 15.34], [-3.4, -5.89, 16.46], [-6.81, -5.89, 16.46], [-6.81, -3.93, 17.59], [-1.7, -6.88, 17.59], [-5.1, -4.91, 19.69], [-1.7, -4.91, 19.69], [-6.8, -5.84, 21.79], [-5.14, -3.0, 21.81], [-1.72, -6.88, 22.93], [-6.8, -3.93, 23.09], [-5.07, -5.01, 24.27], [-1.72, -4.91, 24.09], [-7.33, -6.31, 26.09], [-3.53, -0.07, 6.93], [-5.06, -0.96, 8.88], [-5.17, -6.91, 8.78], [-3.4, -7.85, 9.89], [-6.82, -7.86, 10.04], [-5.08, -8.83, 11.18], [-0.04, -0.02, 11.13], [-5.1, -6.88, 13.23], [-5.1, -0.98, 13.23], [-6.81, -7.86, 15.34], [-3.4, -7.86, 15.34], [-6.81, -0.0, 16.46], [-3.4, -0.0, 16.46], [-5.1, -6.88, 17.59], [-5.1, -0.98, 17.59], [-3.4, -7.86, 19.69], [-6.81, -7.86, 19.69], [-3.43, -0.0, 21.66], [-3.41, -5.86, 21.72], [-5.1, -0.99, 22.91], [-5.1, -6.87, 22.9], [-3.42, -7.88, 23.86], [-6.8, -7.91, 24.02], [-4.86, -8.68, 25.87], [-1.83, -3.02, 6.93], [-3.36, -3.9, 8.88], [-1.77, -1.02, 8.78], [-6.8, -1.96, 9.89], [-3.42, -1.97, 10.04], [-1.68, -2.93, 11.18], [-5.14, -2.97, 11.13], [-1.7, -0.98, 13.23], [-3.4, -3.93, 13.23], [-3.4, -1.96, 15.34], [-6.81, -1.96, 15.34], [-5.1, -2.95, 16.46], [-1.7, -2.95, 16.46], [-1.7, -0.98, 17.59], [-3.4, -3.93, 17.59], [-6.81, -1.96, 19.69], [-3.4, -1.96, 19.69], [-1.66, -3.0, 21.78], [-8.48, -8.84, 21.66], [-3.4, -3.94, 23.0], [-1.69, -0.99, 22.85], [-6.84, -1.86, 24.18], [-3.37, -1.92, 23.95], [-2.15, -2.97, 26.21], [-6.47, -7.31, 48.81], [-2.96, -0.77, 49.07], [-7.28, -2.76, 47.46], [-5.15, -0.51, 47.48], [-3.17, -0.33, 47.17], [-2.79, -6.91, 47.11], [-7.59, -6.73, 46.84], [-1.2, -0.05, 46.79], [-1.4, -1.93, 45.31], [-5.44, -8.62, 45.28], [-7.75, -8.57, 45.35], [-5.91, -1.98, 45.27], [-7.55, -6.71, 43.8], [-1.16, -0.07, 43.79], [-3.15, -0.3, 43.45], [-2.73, -6.93, 43.45], [-7.28, -2.73, 43.1], [-5.15, -0.52, 43.1], [-6.65, -7.5, 41.6], [-2.56, -0.82, 41.6], [-0.27, -0.87, 41.6], [-2.13, -7.45, 41.6], [-7.27, -2.72, 40.1], [-5.15, -0.51, 40.1], [-3.15, -0.3, 39.75], [-2.73, -6.93, 39.75], [-7.54, -6.71, 39.39], [-1.16, -0.08, 39.39], [-1.36, -1.94, 37.89], [-5.45, -8.62, 37.89], [-7.74, -8.57, 37.89], [-5.88, -1.99, 37.89], [-7.54, -6.71, 36.39], [-1.16, -0.08, 36.39], [-3.15, -0.3, 36.04], [-2.73, -6.93, 36.04], [-7.28, -2.73, 35.68], [-5.15, -0.52, 35.68], [-6.65, -7.5, 34.19], [-2.56, -0.82, 34.19], [-0.27, -0.87, 34.19], [-2.13, -7.45, 34.19], [-7.27, -2.72, 32.69], [-5.15, -0.51, 32.69], [-3.15, -0.29, 32.36], [-2.73, -6.92, 32.33], [-7.54, -6.7, 32.0], [-1.16, -0.07, 32.02], [-1.3, -1.97, 30.47], [-5.51, -8.58, 30.57], [-7.79, -8.55, 30.45], [-5.84, -1.98, 30.51], [-7.55, -6.71, 28.95], [-1.2, -0.09, 29.15], [-3.16, -0.3, 28.81], [-2.72, -7.03, 28.59], [-7.19, -2.71, 28.23], [-5.09, -0.55, 28.28], [-6.39, -1.04, 26.34], [-2.43, -7.84, 26.81], [-2.21, -2.89, 48.81], [-7.21, -5.19, 49.07], [-4.73, -7.18, 47.46], [-2.6, -4.93, 47.48], [-7.43, -4.75, 47.17], [-5.34, -2.49, 47.11], [-3.33, -2.31, 46.84], [-5.45, -4.47, 46.79], [-5.66, -6.35, 45.31], [-1.18, -4.2, 45.28], [-3.49, -4.15, 45.35], [-3.36, -6.4, 45.27], [-3.29, -2.29, 43.8], [-5.41, -4.49, 43.79], [-7.41, -4.72, 43.45], [-5.28, -2.51, 43.45], [-4.72, -7.15, 43.1], [-2.6, -4.94, 43.1], [-2.4, -3.08, 41.6], [-6.81, -5.24, 41.6], [-4.53, -5.29, 41.6], [-4.68, -3.03, 41.6], [-4.72, -7.14, 40.1], [-2.6, -4.93, 40.1], [-7.41, -4.72, 39.75], [-5.28, -2.51, 39.75], [-3.29, -2.29, 39.39], [-5.41, -4.5, 39.39], [-5.61, -6.36, 37.89], [-1.2, -4.2, 37.89], [-3.48, -4.15, 37.89], [-3.33, -6.41, 37.89], [-3.29, -2.29, 36.39], [-5.41, -4.5, 36.39], [-7.41, -4.72, 36.04], [-5.28, -2.51, 36.04], [-4.72, -7.15, 35.68], [-2.6, -4.94, 35.68], [-2.4, -3.08, 34.19], [-6.81, -5.24, 34.19], [-4.53, -5.29, 34.19], [-4.68, -3.03, 34.19], [-4.72, -7.14, 32.69], [-2.6, -4.93, 32.69], [-7.41, -4.71, 32.35], [-5.28, -2.5, 32.34], [-3.28, -2.28, 32.01], [-5.42, -4.49, 31.98], [-5.62, -6.33, 30.41], [-1.24, -4.21, 30.54], [-3.5, -4.16, 30.45], [-3.31, -6.4, 30.48], [-3.25, -2.28, 29.02], [-5.41, -4.51, 28.9], [-7.42, -4.71, 28.63], [-5.24, -2.51, 28.63], [-4.7, -7.18, 28.28], [-2.55, -5.07, 28.06], [-4.49, -5.01, 26.72], [-4.89, -2.83, 26.71]], "relaxed_positions_A": [[-6.93, -5.97, 6.93], [-1.66, -6.85, 8.88], [-6.87, -3.96, 8.78], [-5.1, -4.91, 9.89], [-1.71, -4.92, 10.04], [-6.78, -5.88, 11.18], [-3.44, -5.91, 11.13], [-6.81, -3.93, 13.23], [-1.7, -6.88, 13.23], [-1.7, -4.91, 15.34], [-5.1, -4.91, 15.34], [-3.4, -5.89, 16.46], [-6.81, -5.89, 16.46], [-6.81, -3.93, 17.59], [-1.7, -6.88, 17.59], [-5.1, -4.91, 19.69], [-1.7, -4.91, 19.69], [-6.81, -5.89, 21.9], [-5.15, -3.03, 21.88], [-1.74, -6.91, 22.96], [-6.82, -3.95, 23.06], [-5.08, -5.03, 24.26], [-1.74, -4.92, 24.09], [-7.25, -6.22, 26.05], [-3.53, -0.07, 6.93], [-5.06, -0.96, 8.88], [-5.17, -6.91, 8.78], [-3.4, -7.85, 9.89], [-6.82, -7.86, 10.04], [-5.08, -8.83, 11.18], [-0.04, -0.02, 11.13], [-5.1, -6.88, 13.23], [-5.1, -0.98, 13.23], [-6.81, -7.86, 15.34], [-3.4, -7.86, 15.34], [-6.81, 0.0, 16.46], [-3.4, 0.0, 16.46], [-5.1, -6.88, 17.59], [-5.1, -0.98, 17.59], [-3.4, -7.86, 19.69], [-6.81, -7.86, 19.69], [-3.45, -0.0, 21.74], [-3.44, -5.9, 21.83], [-5.09, -1.02, 22.87], [-5.11, -6.9, 22.92], [-3.43, -7.92, 23.85], [-6.85, -8.01, 24.12], [-4.79, -8.69, 25.83], [-1.83, -3.02, 6.93], [-3.36, -3.9, 8.88], [-1.77, -1.02, 8.78], [-6.8, -1.96, 9.89], [-3.42, -1.97, 10.04], [-1.68, -2.93, 11.18], [-5.14, -2.97, 11.13], [-1.7, -0.98, 13.23], [-3.4, -3.93, 13.23], [-3.4, -1.96, 15.34], [-6.81, -1.96, 15.34], [-5.1, -2.95, 16.46], [-1.7, -2.95, 16.46], [-1.7, -0.98, 17.59], [-3.4, -3.93, 17.59], [-6.81, -1.96, 19.69], [-3.4, -1.96, 19.69], [-1.67, -3.03, 21.84], [-8.48, -8.85, 21.75], [-3.41, -3.95, 22.99], [-1.7, -1.01, 22.83], [-6.86, -1.89, 24.11], [-3.38, -1.94, 23.92], [-2.04, -2.92, 26.12], [-6.47, -7.3, 48.75], [-2.96, -0.76, 49.01], [-7.29, -2.75, 47.4], [-5.15, -0.49, 47.42], [-3.18, -0.31, 47.1], [-2.79, -6.9, 47.05], [-7.59, -6.72, 46.78], [-1.2, -0.03, 46.73], [-1.41, -1.91, 45.25], [-5.44, -8.6, 45.22], [-7.75, -8.55, 45.29], [-5.92, -1.97, 45.21], [-7.55, -6.69, 43.74], [-1.16, -0.06, 43.73], [-3.16, -0.28, 43.39], [-2.73, -6.91, 43.39], [-7.28, -2.71, 43.04], [-5.15, -0.5, 43.04], [-6.66, -7.48, 41.54], [-2.56, -0.8, 41.54], [-0.28, -0.85, 41.54], [-2.13, -7.43, 41.54], [-7.28, -2.71, 40.04], [-5.15, -0.5, 40.04], [-3.16, -0.28, 39.68], [-2.73, -6.91, 39.68], [-7.54, -6.7, 39.33], [-1.16, -0.06, 39.33], [-1.36, -1.92, 37.83], [-5.46, -8.6, 37.83], [-7.74, -8.56, 37.83], [-5.88, -1.97, 37.83], [-7.54, -6.7, 36.33], [-1.16, -0.07, 36.33], [-3.16, -0.28, 35.98], [-2.73, -6.91, 35.98], [-7.28, -2.71, 35.62], [-5.15, -0.5, 35.62], [-6.66, -7.48, 34.13], [-2.56, -0.8, 34.13], [-0.28, -0.85, 34.13], [-2.13, -7.43, 34.13], [-7.28, -2.71, 32.63], [-5.15, -0.5, 32.63], [-3.15, -0.28, 32.29], [-2.73, -6.9, 32.27], [-7.54, -6.68, 31.92], [-1.17, -0.06, 31.94], [-1.31, -1.94, 30.4], [-5.51, -8.55, 30.51], [-7.78, -8.55, 30.38], [-5.85, -1.97, 30.45], [-7.53, -6.69, 28.91], [-1.2, -0.08, 29.07], [-3.16, -0.29, 28.75], [-2.7, -7.01, 28.53], [-7.2, -2.72, 28.25], [-5.1, -0.53, 28.22], [-6.23, -0.81, 26.05], [-2.39, -7.75, 26.74], [-2.22, -2.88, 48.75], [-7.21, -5.18, 49.01], [-4.73, -7.17, 47.4], [-2.6, -4.91, 47.42], [-7.43, -4.73, 47.1], [-5.35, -2.48, 47.05], [-3.34, -2.3, 46.78], [-5.46, -4.46, 46.73], [-5.66, -6.34, 45.25], [-1.19, -4.18, 45.22], [-3.5, -4.13, 45.29], [-3.36, -6.39, 45.21], [-3.3, -2.27, 43.74], [-5.41, -4.48, 43.73], [-7.41, -4.7, 43.39], [-5.29, -2.49, 43.39], [-4.73, -7.13, 43.04], [-2.6, -4.92, 43.04], [-2.4, -3.06, 41.54], [-6.81, -5.22, 41.54], [-4.53, -5.27, 41.54], [-4.69, -3.01, 41.54], [-4.73, -7.13, 40.04], [-2.6, -4.92, 40.04], [-7.41, -4.7, 39.68], [-5.28, -2.49, 39.68], [-3.29, -2.27, 39.33], [-5.42, -4.49, 39.33], [-5.61, -6.35, 37.83], [-1.2, -4.18, 37.83], [-3.49, -4.14, 37.83], [-3.33, -6.39, 37.83], [-3.29, -2.28, 36.33], [-5.42, -4.49, 36.33], [-7.41, -4.7, 35.98], [-5.29, -2.49, 35.98], [-4.73, -7.13, 35.62], [-2.6, -4.92, 35.62], [-2.4, -3.06, 34.13], [-6.81, -5.22, 34.13], [-4.53, -5.27, 34.13], [-4.69, -3.01, 34.13], [-4.73, -7.13, 32.63], [-2.6, -4.92, 32.63], [-7.41, -4.7, 32.28], [-5.28, -2.49, 32.28], [-3.29, -2.26, 31.92], [-5.42, -4.48, 31.9], [-5.59, -6.33, 30.36], [-1.25, -4.18, 30.48], [-3.51, -4.13, 30.37], [-3.3, -6.37, 30.41], [-3.26, -2.26, 28.94], [-5.41, -4.5, 28.84], [-7.41, -4.7, 28.65], [-5.26, -2.5, 28.56], [-4.68, -7.17, 28.23], [-2.54, -5.04, 28.06], [-4.39, -4.96, 26.54], [-4.91, -2.8, 26.65]], "largest_force_eV_per_A": 0.071}, "notes_on_the_results": {"warnings": ["The slab of RbTmO₂ carries a field, by which its levels are put 0.27 eV lower at the interface than in its middle. The values are less sure for that.", "Alone, the slab of RbTmO₂ has states deep in its gap, as a face that isn't fully reconstructed does. Its bare levels, the dipole and the work may therefore be far from a real surface's, and so may the line-up where the crystals hardly bond.", "Alone, the slab of CaPtO₃ has states deep in its gap, as a face that isn't fully reconstructed does. Its bare levels, the dipole and the work may therefore be far from a real surface's, and so may the line-up where the crystals hardly bond.", "Another arrangement ties with the reported one, so its values could have come first."], "why_null": "Values of lattice_lengths_A and fit that aren't known to be sound are left out."}, "run_times": ["structure search with the learned potential PET-MAD and D3 (192 atoms): 861 s on 16 vCPUs (AMD EPYC).", "r²SCAN+rVV10 potentials and edges of a bulk crystal in our DFT code, 2 runs (4 to 10 atoms): 5 s each on 16 vCPUs (AMD EPYC).", "HSE06 band edges of a bulk crystal in our DFT code (4 atoms): 40 s on 16 vCPUs (AMD EPYC).", "HSE06 band edges of a bulk crystal in our DFT code (10 atoms): 6 s on 16 vCPUs (AMD EPYC).", "r²SCAN+rVV10 relaxation of a slab in our DFT code (192 atoms): 12,527 s on 16 vCPUs (Intel Xeon).", "r²SCAN+rVV10 single point of a slab in our DFT code (192 atoms): 10,370 s on 16 vCPUs (Intel Xeon).", "r²SCAN+rVV10 relaxation of a slab in our DFT code, 2 runs (72 to 120 atoms): 137 to 190 s each on 16 vCPUs (AMD EPYC, Intel Xeon).", "r²SCAN+rVV10 single point of a slab in our DFT code, 2 runs (72 to 120 atoms): 27 to 85 s each on 16 vCPUs (AMD EPYC).", "structure search with the learned potential PET-MAD and D3 (192 atoms): 685 s on 16 vCPUs (AMD EPYC).", "r²SCAN+rVV10 single point of a slab in our DFT code, 2 runs (192 atoms): 315 to 765 s each on 32 vCPUs (AMD EPYC, Intel Xeon).", "r²SCAN+rVV10 single point of a slab in our DFT code, 3 runs (72 to 120 atoms): 32 to 325 s each on 16 vCPUs (AMD EPYC, Intel Xeon).", "potentials and band edges of a bulk crystal in our DFT code, in r²SCAN+rVV10, 2 runs (4 to 10 atoms): 5 to 12 s each on 16 vCPUs (Intel Xeon).", "r²SCAN+rVV10 relaxation of a slab in our DFT code (192 atoms): 1,526 s on 32 vCPUs (Intel Xeon).", "r²SCAN+rVV10 relaxation of a slab in our DFT code (120 atoms): 432 s on 16 vCPUs (Intel Xeon).", "energies of bare slabs, with their faces cut and relaxed, in the learned potential PET-MAD with D3 (120 atoms): 43 s on 4 vCPUs (AMD EPYC).", "HSE06 band edges of RbTmO₂, at listed points and over the zone, in our DFT code (4 atoms): 12 s on 16 vCPUs (AMD EPYC).", "HSE06 band edges of CaPtO₃, at listed points and over the zone, in our DFT code (10 atoms): 29 s on 16 vCPUs (Intel Xeon)."]}